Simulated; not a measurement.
{"material": "Pnnm FeSe₂(101) on C2/m Al₂O₃(100)", "family": "junctions of semiconductors and insulators", "design": {"substrate": "Al2O3 C2/m", "film": "FeSe2", "fit": 1}, "method": "One abrupt interface between two stoichiometric slabs in vacuum, at 0 K, with the film strained to the substrate. Indices are on the axes of each space group's standard setting. Each crystal was relaxed beforehand in r²SCAN+rVV10 in VASP. The learned potential PET-MAD ranked its faces and endings, and with D3 chose the arrangement, and but for magnetic metals and some other magnets set the film's thinning and inner displacements and each slab's far face, which DFT holds as they are. r²SCAN+rVV10 in our DFT code (PAW, 480 eV, dipole correction) relaxed up to 6 Å on each side of the interface, and the same atoms of each slab alone, for up to three pairs of endings. The values are those of the pair with the highest work of separation less the cost of its two cuts, which is the potential's less what the bare slabs gain in DFT. Band edges are those of the unstrained bulk crystals in HSE06, plus any spin–orbit shift, lined up by the atoms' potentials in each slab's middle, and followed to the interface along any field there. The spin–orbit shifts of FeSe₂ are from r²SCAN in VASP.", "check_against_measurements": {"summary": "The valence offsets were compared with published measurements on 103 pairs, whatever face was measured, and the conduction offsets on 40, many of them derived from measured gaps. They were 0.91 and 0.93 eV off (root mean square). Half of the valence offsets were within 0.38 eV, but 19 missed by over 1 eV, and the worst by 3.9 eV. Sorted afterwards, those with a face that is said to be made neutral by a partly filled plane, or with a warning of a field, did no better than predicting no change, and those with a gap of over 6 eV were about 1.2 eV off. The work and the dipole are unchecked. About a fifth of the library was added after this comparison: most of its magnets, ordered alloys and semimetals, every crystal of over 24 atoms, and those with Pr, Nd or a noble gas.", "properties": {"valence offset": {"bar": "missed, with a mean error in a change of 0.92 eV, against a bar of 0.35 and 1.76 for predicting no change", "least_change_taken_as_resolved": "0.95 eV"}, "conduction offset": {"bar": "missed, with a mean error in a change of 0.70 eV, against a bar of 0.35 and 1.42 for predicting no change", "least_change_taken_as_resolved": "0.95 eV"}}}, "known_limit": "Our DFT code often warns that a k-mesh, which is shifted off Γ, lacks the crystal's symmetry. For 107 bulk crystals with that warning, the HSE06 gaps were within 0.1 eV of VASP's. Its effect on the slabs is untested.", "warnings": ["Nothing tests how far the two crystals would react in time, or whether this interface could be grown. Other faces, endings or oxygen contents can give very different values."], "caution": "Some of these results are doubtful; see the notes after them.", "substrate": {"formula": "Al2O3", "space_group": "C2/m", "lattice_lengths_A": [11.754, 2.903, 5.61], "face": "(100)", "cells_in_the_ending": 1, "outer_planes_before_relaxing": "AlO₂, Al at 0.9 Å, O₂ at 2.0 Å", "on_the_relaxed_bare_face": "each element's outermost atom lies at a depth of 0.0 Å for O and 0.3 Å for Al", "hse06_gap_eV": 6.64, "r2scan_rvv10_gap_without_spin_orbit_coupling_eV": 5.57, "spin_orbit_coupling_included": false, "bare_ionisation_energy_eV": 7.94, "bare_electron_affinity_eV": 1.3}, "film": {"formula": "FeSe2", "space_group": "Pnnm", "lattice_lengths_A": [4.77, 5.745, 3.572], "face": "(101)", "cells_in_the_ending": 1, "outer_planes_before_relaxing": "Se₂, Fe₂ at 0.6 Å, Se₂ at 1.2 Å, Se₂ at 2.9 Å", "on_the_relaxed_bare_face": "each element's outermost atom lies at a depth of 0.0 Å for Se and 0.7 Å for Fe", "note": "The lattice lengths are the unstrained crystal's, and the bare levels the strained film's.", "hse06_gap_eV": 1.55, "r2scan_rvv10_gap_without_spin_orbit_coupling_eV": 0.79, "spin_orbit_coupling_included": true, "bare_ionisation_energy_eV": 5.43, "bare_electron_affinity_eV": 3.87}, "fit": "1 cell of FeSe₂(101) on 2 of Al₂O₃(100), with [010] along [001], in 32.6 Å² and 128 atoms; the film is strained by −2.4% and −2.6% in the plane and +1.1% along its normal", "values": {"valence_offset_eV": 2.25, "conduction_offset_eV": -2.84, "work_of_separation_J_per_m2": 0.41, "shortest_distance_across_A": 2.98, "interface_dipole_eV": -0.26, "alignment": "straddling (type I), with the lower conduction edge in FeSe₂ and the higher valence edge in FeSe₂"}, "standard_errors": {}, "definitions": {"valence_offset_eV": "The film's valence edge less the substrate's.", "conduction_offset_eV": "The film's conduction edge less the substrate's.", "work_of_separation_J_per_m2": "The energy to part the interface into two relaxed slabs, with the film still strained.", "shortest_distance_across_A": "The shortest distance between an atom of the substrate and one of the film.", "interface_dipole_eV": "How far joining raises the film's levels against the substrate's, from where a common vacuum level puts them."}, "search": ["the learned potential PET-MAD, with D3's dispersion, relaxed 32 placings, and has a work of separation of 0.41 J/m² for this one", "Al₂O₃ ends, before relaxing and in one cell of its face, in AlO₂, Al at 0.9 Å, O₂ at 2.0 Å", "FeSe₂ ends, before relaxing and in one cell of its face, in Se₂, Fe₂ at 0.6 Å, Se₂ at 1.2 Å, Se₂ at 2.9 Å"], "other_endings": [], "bonding": "shortest distance across 2.98 Å (Se–Al, the film's atom first); contacts within 1.17 times their covalent radii and 0.7 Å of both atoms' shortest: none", "structure": {"cell_A": [[0.0, 5.61, 0.0], [-5.806, 0.0, 0.0], [0.0, 0.0, 60.48]], "symbols": "O O Al Al O O Al Al O O O O Al Al O O Al Al O O O O Al Al O O Al Al O O O O Al Al O O Al Al O O O O Al Al O O Al Al O O O O Al Al O O Al Al O O O O Al Al O O Al Al O O O O Al Al O O Al Al O O Se Se Fe Fe Se Se Se Se Fe Fe Se Se Se Se Fe Fe Se Se Se Se Fe Fe Se Se Se Se Fe Fe Se Se Se Se Fe Fe Se Se Se Se Fe Fe Se Se Se Se Fe Fe Se Se", "substrate_atoms": 80, "positions_from_the_learned_potential_A": [[-1.45, 1.14, 7.68], [-1.45, 4.31, 7.7], [-2.9, 5.53, 7.93], [-1.45, 2.72, 8.51], [-2.9, 2.7, 9.53], [-2.9, 5.56, 9.75], [-1.45, 5.52, 10.72], [-2.9, 2.8, 11.41], [-1.45, 3.97, 11.5], [-1.45, 1.45, 11.61], [-2.9, 2.64, 13.36], [-0.0, 0.11, 13.48], [-1.45, 1.28, 13.53], [-2.9, 4.16, 14.29], [-1.45, 4.11, 15.28], [-1.45, 1.41, 15.38], [-2.9, 1.36, 16.37], [-1.45, 4.23, 17.13], [-2.9, 5.41, 17.18], [-0.0, 2.88, 17.3], [-1.45, 4.06, 19.06], [-1.45, 1.53, 19.19], [-2.9, 2.71, 19.23], [-1.45, 5.59, 20.0], [-2.9, 5.54, 20.98], [-2.9, 2.83, 21.09], [-1.45, 2.78, 22.07], [-2.9, 0.05, 22.84], [-1.45, 1.23, 22.88], [-1.45, 4.31, 23.01], [-2.91, 5.49, 24.76], [-5.8, 2.97, 24.87], [-1.45, 4.14, 24.94], [-2.91, 1.42, 25.65], [-1.45, 1.37, 26.61], [-1.45, 4.25, 26.82], [-0.0, 4.23, 27.83], [-1.45, 1.4, 28.41], [-0.01, 2.63, 28.63], [-0.01, 0.18, 28.71], [-4.35, 1.14, 7.68], [-4.35, 4.31, 7.7], [-5.81, 5.53, 7.93], [-4.35, 2.72, 8.51], [-5.81, 2.7, 9.53], [-5.8, 5.56, 9.75], [-4.35, 5.52, 10.72], [-5.8, 2.8, 11.41], [-4.35, 3.97, 11.5], [-4.35, 1.45, 11.61], [-5.81, 2.64, 13.36], [-2.9, 0.11, 13.48], [-4.35, 1.28, 13.53], [0.0, 4.16, 14.29], [-4.35, 4.11, 15.28], [-4.35, 1.41, 15.38], [0.0, 1.36, 16.37], [-4.35, 4.23, 17.13], [0.0, 5.41, 17.18], [-2.9, 2.88, 17.3], [-4.35, 4.06, 19.06], [-4.35, 1.53, 19.19], [0.0, 2.71, 19.23], [-4.35, 5.59, 20.0], [0.0, 5.54, 20.98], [0.0, 2.83, 21.09], [-4.35, 2.78, 22.07], [0.0, 0.05, 22.84], [-4.35, 1.23, 22.88], [-4.35, 4.31, 23.01], [-5.8, 5.49, 24.76], [-2.9, 2.97, 24.87], [-4.35, 4.15, 24.95], [-5.79, 1.42, 25.65], [-4.35, 1.37, 26.64], [-4.35, 4.25, 26.83], [-2.9, 4.23, 27.83], [-4.35, 1.4, 28.48], [-2.9, 2.63, 28.63], [-2.88, 0.18, 28.7], [-3.0, 0.42, 52.8], [-0.1, 4.69, 52.8], [-2.18, 4.03, 52.04], [-5.08, 1.08, 52.04], [-1.42, 1.89, 51.63], [-4.32, 3.21, 51.63], [-4.98, 0.41, 49.91], [-2.08, 4.7, 49.91], [-4.18, 3.96, 49.32], [-1.27, 1.15, 49.32], [-3.39, 1.89, 48.69], [-0.49, 3.22, 48.69], [-1.24, 0.42, 47.07], [-4.14, 4.69, 47.07], [-0.45, 3.96, 46.44], [-3.35, 1.16, 46.44], [-5.47, 1.89, 45.8], [-2.57, 3.23, 45.8], [-3.32, 0.42, 44.18], [-0.42, 4.69, 44.18], [-2.54, 3.96, 43.55], [-5.44, 1.16, 43.55], [-1.75, 1.89, 42.91], [-4.66, 3.23, 42.91], [-5.41, 0.42, 41.29], [-2.5, 4.69, 41.29], [-4.62, 3.96, 40.66], [-1.72, 1.16, 40.66], [-3.84, 1.89, 40.02], [-0.94, 3.23, 40.02], [-1.69, 0.42, 38.4], [-4.59, 4.69, 38.4], [-0.9, 3.96, 37.77], [-3.8, 1.16, 37.77], [-0.12, 1.89, 37.13], [-3.02, 3.23, 37.13], [-3.77, 0.42, 35.52], [-0.87, 4.7, 35.52], [-2.99, 3.96, 34.88], [-0.08, 1.16, 34.88], [-2.18, 1.9, 34.28], [-5.09, 3.22, 34.29], [-5.75, 0.42, 32.58], [-2.84, 4.7, 32.58], [-4.99, 3.89, 32.18], [-2.08, 1.23, 32.17], [-4.17, 1.88, 31.42], [-1.26, 3.24, 31.44]], "relaxed_positions_A": [[-1.45, 1.14, 7.68], [-1.45, 4.31, 7.7], [-2.9, 5.53, 7.93], [-1.45, 2.72, 8.51], [-2.9, 2.7, 9.53], [-2.9, 5.56, 9.75], [-1.45, 5.52, 10.72], [-2.9, 2.8, 11.41], [-1.45, 3.97, 11.5], [-1.45, 1.45, 11.61], [-2.9, 2.64, 13.36], [0.0, 0.11, 13.48], [-1.45, 1.28, 13.53], [-2.9, 4.16, 14.29], [-1.45, 4.11, 15.28], [-1.45, 1.41, 15.38], [-2.9, 1.36, 16.37], [-1.45, 4.23, 17.13], [-2.9, 5.41, 17.18], [0.0, 2.88, 17.3], [-1.45, 4.06, 19.06], [-1.45, 1.53, 19.19], [-2.9, 2.71, 19.23], [-1.45, 5.59, 20.0], [-2.9, 5.54, 20.98], [-2.9, 2.83, 21.09], [-1.45, 2.78, 22.07], [-2.9, 0.05, 22.84], [-1.45, 1.23, 22.88], [-1.45, 4.31, 23.01], [-2.9, 5.49, 24.76], [-5.8, 2.97, 24.88], [-1.45, 4.14, 24.95], [-2.9, 1.42, 25.66], [-1.45, 1.37, 26.62], [-1.44, 4.25, 26.83], [0.0, 4.23, 27.84], [-1.44, 1.41, 28.42], [0.0, 2.63, 28.63], [0.0, 0.18, 28.71], [-4.35, 1.14, 7.68], [-4.35, 4.31, 7.7], [-5.81, 5.53, 7.93], [-4.35, 2.72, 8.51], [-5.81, 2.7, 9.53], [-5.8, 5.56, 9.75], [-4.35, 5.52, 10.72], [-5.8, 2.8, 11.41], [-4.35, 3.97, 11.5], [-4.35, 1.45, 11.61], [-5.81, 2.64, 13.36], [-2.9, 0.11, 13.48], [-4.35, 1.28, 13.53], [0.0, 4.16, 14.29], [-4.35, 4.11, 15.28], [-4.35, 1.41, 15.38], [0.0, 1.36, 16.37], [-4.35, 4.23, 17.13], [0.0, 5.41, 17.18], [-2.9, 2.88, 17.3], [-4.35, 4.06, 19.06], [-4.35, 1.53, 19.19], [0.0, 2.71, 19.23], [-4.35, 5.59, 20.0], [0.0, 5.54, 20.98], [0.0, 2.83, 21.09], [-4.35, 2.78, 22.07], [0.0, 0.05, 22.84], [-4.35, 1.23, 22.88], [-4.35, 4.31, 23.01], [-5.8, 5.49, 24.76], [-2.9, 2.97, 24.88], [-4.35, 4.15, 24.95], [-5.79, 1.42, 25.66], [-4.35, 1.37, 26.65], [-4.35, 4.25, 26.84], [-2.89, 4.23, 27.84], [-4.35, 1.41, 28.49], [-2.89, 2.64, 28.63], [-2.88, 0.18, 28.71], [-3.01, 0.41, 52.82], [-0.1, 4.68, 52.82], [-2.18, 4.02, 52.05], [-5.09, 1.07, 52.05], [-1.43, 1.88, 51.65], [-4.33, 3.2, 51.65], [-4.99, 0.4, 49.93], [-2.09, 4.69, 49.93], [-4.19, 3.95, 49.34], [-1.28, 1.14, 49.34], [-3.4, 1.88, 48.7], [-0.5, 3.21, 48.7], [-1.24, 0.41, 47.09], [-4.15, 4.68, 47.09], [-0.46, 3.95, 46.45], [-3.36, 1.15, 46.45], [-5.48, 1.88, 45.82], [-2.58, 3.22, 45.82], [-3.33, 0.41, 44.2], [-0.43, 4.68, 44.2], [-2.55, 3.95, 43.56], [-5.45, 1.15, 43.56], [-1.76, 1.88, 42.93], [-4.67, 3.22, 42.93], [-5.41, 0.41, 41.31], [-2.51, 4.68, 41.31], [-4.63, 3.95, 40.67], [-1.73, 1.15, 40.67], [-3.85, 1.88, 40.04], [-0.95, 3.22, 40.04], [-1.69, 0.41, 38.42], [-4.6, 4.68, 38.42], [-0.91, 3.95, 37.78], [-3.81, 1.15, 37.78], [-0.13, 1.88, 37.15], [-3.03, 3.22, 37.15], [-3.79, 0.41, 35.53], [-0.88, 4.69, 35.53], [-3.01, 3.95, 34.9], [-0.1, 1.15, 34.9], [-2.19, 1.89, 34.29], [-5.09, 3.21, 34.29], [-5.8, 0.4, 32.59], [-2.9, 4.69, 32.59], [-5.05, 3.89, 32.16], [-2.14, 1.2, 32.16], [-4.19, 1.88, 31.43], [-1.29, 3.22, 31.44]], "largest_force_eV_per_A": 0.02}, "notes_on_the_results": {"warnings": ["The comparison with measurements had no search of the whole zone, and took every spin–orbit shift from r²SCAN, so it doesn't test how the edges of FeSe₂ are found here."]}, "run_times": ["structure search with the learned potential PET-MAD and D3 (128 atoms): 423 s on 16 vCPUs (AMD EPYC).", "r²SCAN+rVV10 potentials and edges of a bulk crystal in our DFT code, 2 runs (6 to 10 atoms): 5 to 6 s each on 16 vCPUs (AMD EPYC, Intel Xeon).", "HSE06 band edges of a bulk crystal in our DFT code, 2 runs (6 to 10 atoms): 12 to 27 s each on 16 vCPUs (AMD EPYC, Intel Xeon).", "r²SCAN+rVV10 relaxation of a slab in our DFT code, 3 runs (48 to 128 atoms): 68 to 512 s each on 16 vCPUs (AMD EPYC, Intel Xeon).", "r²SCAN+rVV10 single point of a slab in our DFT code, 3 runs (48 to 128 atoms): 28 to 114 s each on 16 vCPUs (AMD EPYC, Intel Xeon).", "HSE06 band edges of Al₂O₃, at listed points and over the zone, in our DFT code (10 atoms): 12 s on 16 vCPUs (Intel Xeon).", "HSE06 band edges of FeSe₂, at listed points and over the zone, in our DFT code (6 atoms): 11 s on 16 vCPUs (AMD EPYC)."]}